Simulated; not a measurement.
{"property": "nucleation of a metal on a surface: a small cluster", "metal": "Ir", "atoms": 3, "substrate": "bare Ge(100), with buckled dimers (p(2×2))", "series": ["Ir clusters on bare Ge(100), with buckled dimers (p(2×2)), by the number of atoms", "Clusters of 3 atoms on bare Ge(100), with buckled dimers (p(2×2)), by the metal", "Clusters of 3 Ir atoms, by the substrate"], "slab": "The slab was cut from the bulk crystal, with 7 atomic layers and an H-capped back. The lowest 2 layers and their H are held. Its cell has 72 atoms. The p(2×2) buckling stands in for the real face's closely related c(4×2).", "method": "Plane-wave PAW DFT, with a dipole correction, a 2×2 k-mesh shifted off Γ and 0.03 eV of Gaussian smearing, from which the energies are extrapolated to none. r²SCAN+rVV10 (cutoff 570 eV) chose the structures. PBEsol (510 eV) and rev-vdW-DF2 (510 eV) relaxed those again wherever they give a value, with no wider search. All are on r²SCAN+rVV10's lattice. In the DFT code each final energy had a search for lower electronic states with collinear spins, which doesn't try every magnetic order. There is no spin–orbit, zero-point or thermal term, and no vibrations were calculated. The free atom is in each method's lowest state, which needn't be the real atom's.", "search": "The learned potentials PET-MAD-S v1.6.0 and PET-OMat-S v1.0.0 (with D3) and a third one relaxed 594 random, grown and altered starts, some of them as deep as the lone adatom, and any that split or came within 4.3 Å of its periodic image was dropped. r²SCAN+rVV10 at 450 eV on a 1×1 k-mesh shifted off Γ began to relax 12 of their low structures, and went on with 2, of which 2 had the full settings. A potential also chose some of the relaxations' steps, but every structure here ends on DFT's own forces (at most 0.06 eV/Å, or 0.08 in the other relaxed methods). rev-vdW-DF2's values for the lowest cluster of 3 are from another structure, which another search had chosen, and which is 0.07 eV lower in that method. The lone adatom was relaxed from a structure that another search had found.", "definitions": "On the learned potentials most of this metal's clusters break bonds of this surface, so flat and heaped ones aren't compared. The energies are of the lowest structure that was met by relaxing clusters onto the surface, and include any reaction, so the binding against free atoms is only a lower bound. A positive binding is a gain.", "known_errors": "This method missed our own marks against measurements. In r²SCAN+rVV10, dimers' binding on metals had a median error of 47% (0.09 eV; always guessing the measured median gives 34%), too strong in 6 of 14, with the right sign in 10 of 11 changes over 0.1 eV. Lone atoms' binding, nearly all on metals, had a median error of 26% (0.53 eV; always guessing the measured median gives 15%), too strong in 21 of 26, with the right sign in 48 of 62 changes over 0.1 eV. Whether the flat cluster of six is the lower gave the observed wetting in 50 of 59 pairs, and wrongly said 'wets' in 9 and 'does not wet' in 0, while guessing that metals alone are wetted gets 50. No nitride, silica or passivated face was among these. A search of twice the effort from another seed, on 5 random pairs of this sort, ended over 0.1 eV lower for 3 of 10 structures and as much higher for 1 (by at most 0.6 eV, or 4% of that one's binding against free atoms).", "doubts": ["Some of these results are doubtful; see the notes after them."], "energies_eV": {"binding per atom, against lone adatoms": {"r²SCAN+rVV10": 0.44, "PBEsol": 0.35, "rev-vdW-DF2": 0.36}, "energy per atom over the bulk metal": {"r²SCAN+rVV10": 0.29, "PBEsol": 0.14, "rev-vdW-DF2": 0.15}, "binding per atom, against free atoms": {"r²SCAN+rVV10": 7.29, "PBEsol": 8.24, "rev-vdW-DF2": 7.56}}, "agreement_on_the_sign": {"binding per atom, against lone adatoms": "all 3 methods agree"}, "structures_in_r²SCAN+rVV10": {"surface_cell_ang": [[11.31, 0.0], [0.0, 11.31]], "lowest": {"shape": "planar", "distances_between_neighbours_ang": [2.9, 2.96], "each_atom's_nearest_in_the_slab_ang": ["Ge 2.35, Ge 2.44, Ge 2.45, Ge 2.53, Ge 2.53", "Ge 2.45, Ge 2.51, Ge 2.56, Ge 2.59, Ge 2.77, Ge 2.79", "Ge 2.34, Ge 2.34, Ge 2.42, Ge 2.47, Ge 2.50"], "heights_over_the_clean_slab's_highest_atom_but_H_ang": [-1.33, -1.74, -1.54], "slab_bonds_parted": {"Ge–Ge": 10}, "largest_move_of_a_slab_atom_but_H_ang": 3.23, "bader_charge_e": -2.36, "atoms'_Hirshfeld_moments_muB": [0.0, 0.0, 0.0], "moment_of_the_cell_muB": 0.0, "work_function_eV": 4.81, "binding_within_the_cluster_lifted_off_and_frozen_eV": 4.15, "binding_of_that_frozen_cluster_to_the_slab_eV": 17.72, "distance_to_its_periodic_image_ang": 8.4, "atoms_from_its_middle_ang": ["Ir 0.93 -1.79 0.21", "Ir 1.00 1.07 -0.20", "Ir -1.93 0.72 -0.01"], "nearest_slab_atoms_ang": ["Ge -1.05 2.81 0.56", "Ge -4.10 0.03 0.57", "Ge 0.33 -3.99 0.77", "Ge -0.64 -0.46 1.66", "Ge 3.17 -1.62 1.17", "Ge -0.45 -0.63 -1.44", "Ge 2.25 2.55 -1.70", "Ge -3.24 2.15 -1.58", "Ge 3.45 0.56 -0.08", "Ge 2.24 -3.23 -1.42", "Ge 1.63 0.18 2.15", "Ge 0.87 0.91 -2.96", "Ge 1.04 4.00 -0.17"]}}, "lone_adatom": {"binding_against_the_free_atom_eV": {"r²SCAN+rVV10": 6.85, "PBEsol": 7.89, "rev-vdW-DF2": 7.19}, "in_r²SCAN+rVV10": {"each_atom's_nearest_in_the_slab_ang": ["Ge 2.33, Ge 2.36, Ge 2.45, Ge 2.58, Ge 2.61"], "heights_over_the_clean_slab's_highest_atom_but_H_ang": [-1.32], "slab_bonds_parted": {"Ge–Ge": 6}, "largest_move_of_a_slab_atom_but_H_ang": 3.68, "bader_charge_e": -0.78, "atoms'_Hirshfeld_moments_muB": [0.0], "moment_of_the_cell_muB": 1.0, "highest_filled_and_lowest_empty_level_on_the_mesh_from_the_vacuum_eV": [-4.8, -4.56]}}, "free_atom's_unpaired_electrons": {"r²SCAN+rVV10": 3.0, "PBEsol": 3.0, "rev-vdW-DF2": 3.0, "HSE06+D3(BJ)": 3.0}, "bulk_metal_cohesive_energy_eV": {"r²SCAN+rVV10": 7.58, "PBEsol": 8.38, "rev-vdW-DF2": 7.71}, "clean_slab_in_r²SCAN+rVV10": {"band_edges_from_the_vacuum_on_a_2x2_mesh_through_Gamma_eV": [-4.95, -4.65]}, "other_runs": "Those of the lone adatom, the clean slab and the other references are in this pair's record of two atoms, and each smaller cluster's in its own.", "notes_on_the_results": {"doubts": ["Under the lone adatom, a slab atom over 4.5 Å away moved by 1.1 Å, so its energy may include a change of the surface itself.", "The lone adatom lies 1.3 Å below the slab's highest atom but H, and so in the surface or a hollow of it.", "Under the lowest cluster of 2, a slab atom over 4.5 Å away moved by 0.4 Å, so its energy may include a change of the surface itself.", "An atom of the lowest cluster of 2 lies 1.0 Å below the slab's highest atom but H, and so in the surface or a hollow of it.", "Under the lowest cluster, a slab atom over 4.5 Å away moved by 0.5 Å, so its energy may include a change of the surface itself.", "An atom of the lowest cluster lies 1.7 Å below the slab's highest atom but H, and so in the surface or a hollow of it.", "The cluster that the energies use lies wholly beneath the slab's top layer, so they say nothing of how the metal binds to this surface or wets it.", "On the learned potentials, bonds of the slab parted under 94% of the clusters of four that were let down on it. Such structures are many, so a lower one may well have been missed, for the lone adatom too."]}, "run_times": ["relaxations with a learned potential, and not DFT, 2 runs (75 atoms): 10 to 22 s each on one shared H100.", "search for a cluster's structures on the learned potential PET-MAD-S v1.6.0 (75 atoms): 674 s on 8 vCPUs (AMD EPYC).", "search for a cluster's structures on the learned potential PET-OMat-S v1.0.0 (75 atoms): 552 s on 8 vCPUs (Intel Xeon).", "r²SCAN+rVV10 points of a first look at a cluster, in the DFT code, 5 runs (75 atoms): 143 to 229 s each on 8 vCPUs (AMD EPYC, Intel Xeon).", "r²SCAN+rVV10 points of a first look at a cluster (first steps chosen on PET-OMat-S v1.0.0, corrected to them), in the DFT code, 2 runs (75 atoms): 226 to 340 s each on 8 vCPUs (Intel Xeon).", "r²SCAN+rVV10 points of a first look at a cluster (first steps chosen on PET-MAD-S v1.6.0, corrected to them), in the DFT code (75 atoms): 260 s on 8 vCPUs (Intel Xeon).", "r²SCAN+rVV10 points that relax a cluster (first steps chosen on PET-OMat-S v1.0.0, corrected to them), in the DFT code (75 atoms): 354 s on 8 vCPUs (AMD EPYC).", "r²SCAN+rVV10 points that relax a cluster, with the search for lower states (first steps chosen on PET-OMat-S v1.0.0, corrected to them), in the DFT code (75 atoms): 833 s on 16 vCPUs (AMD EPYC).", "search for a cluster's structures at the lone adatom's depth, on the learned potential PET-MAD-S v1.6.0, 2 runs (75 atoms): 184 to 286 s each on 16 vCPUs (AMD EPYC).", "search for a cluster's structures at the lone adatom's depth, on the learned potential PET-OMat-S v1.0.0, 2 runs (75 atoms): 123 to 171 s each on 16 vCPUs (AMD EPYC).", "r²SCAN+rVV10 points of a first look at a cluster (first steps chosen on PET-MAD-S v1.6.0, corrected to them), in the DFT code, 2 runs (75 atoms): 35 to 42 s each on one H100.", "r²SCAN+rVV10 points of a first look at a cluster (first steps chosen on PET-OMat-S v1.0.0, corrected to them), in the DFT code, 2 runs (75 atoms): 21 to 22 s each on one H100.", "r²SCAN+rVV10 points that relax a cluster (first steps chosen on PET-OMat-S v1.0.0, corrected to them), in the DFT code (75 atoms): 42 s on one H100.", "r²SCAN+rVV10 points that relax a cluster, with the search for lower states (first steps chosen on PET-OMat-S v1.0.0, corrected to them), in the DFT code (75 atoms): 40 s on one H100.", "PBEsol points that relax a cluster, with the search for lower states (first steps chosen on PET-OMat-S v1.0.0, corrected to them), in the DFT code (75 atoms): 45 s on one H100.", "rev-vdW-DF2 points that relax a cluster, with the search for lower states (first steps chosen on PET-OMat-S v1.0.0, corrected to them), in the DFT code (75 atoms): 29 s on one H100.", "r²SCAN+rVV10 single points of a cluster lifted off its slab, with the search for lower states, in the DFT code (3 atoms): 45 s on one H100."]}